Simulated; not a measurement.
{"series": "Diffusion of Ti along grain boundaries of Ir (fcc)", "what_changes": "the boundary", "about": "These values are gathered from the members' own records, and the series may have further members that aren't given here. A pair of members is compared in the methods that have both. The methods disagree on it if two put it in opposite orders, each by more than any stated margin, and it's otherwise too close to tell if one is within that margin. Signs are counted likewise. A percentage is null where the mean size is within the margin. Agreement between methods doesn't show that they're right.", "quantities": [{"quantity": "activation energy in the easiest direction, in eV", "methods_and_checks": ["r²SCAN forms and saddles in the DFT code, from a learned potential's search, with the other methods as single points on those structures, scaled to their own lattices. They're at 0 K, with one defect in a small periodic cell. Each activation energy counts from the lowest state in its own cell, so a boundary that binds the mover can have a higher one than the crystal and still carry more. H, B, C, N and O were made to travel only as interstitials. This sort missed its lab check, of activation energies in metals. Differences between guests in one metal were off by 0.41 eV, or 148% of their measured size. Differences between metals' self-diffusion were off by 0.50 eV, or 54% of their measured size. Most guests' measurements are of the triple product, which includes segregation, and were compared with the route's top over the guest in the perfect crystal. The median of three of our higher-energy boundaries stood for a polycrystal. Each was taken in its easiest direction, though a real polycrystal needs the harder ones too."], "members": [{"member": "Σ3 (111)[1-10] symmetric tilt boundary", "r²SCAN": 3.74, "PBEsol": 4.09, "RPBE": 3.5}, {"member": "Σ11 (113)[1-10] symmetric tilt boundary", "r²SCAN": 2.67, "PBEsol": 2.93, "RPBE": 2.5}, {"member": "Σ3 (112)[1-10] symmetric tilt boundary", "r²SCAN": 3.45, "PBEsol": 3.67, "RPBE": 3.14}, {"member": "Σ9 (221)[1-10] symmetric tilt boundary", "r²SCAN": 3.03, "PBEsol": 3.19, "RPBE": 2.76}, {"member": "Σ5 (001) twist boundary", "r²SCAN": 2.76, "PBEsol": 2.85, "RPBE": 2.53}, {"member": "Σ7 (321)[-111] symmetric tilt boundary", "r²SCAN": 2.74, "PBEsol": 2.88, "RPBE": 2.52}, {"member": "Σ9 (114)[1-10] symmetric tilt boundary", "note": "For Ti as an interstitial, or on a site beside an interstitial Ir atom, at the boundary: the host can rebuild around it into a structure that is 1.35 eV lower in r²SCAN, at the relaxations' settings. That was set aside, so its forms here are only metastable, and a route through rebuilt ones might have a lower top.", "r²SCAN": 2.67, "PBEsol": 2.86, "RPBE": 2.44}, {"member": "Σ5 (210)[001] symmetric tilt boundary", "r²SCAN": 2.97, "PBEsol": 3.11, "RPBE": 2.72}, {"member": "Σ5 (310)[001] symmetric tilt boundary", "r²SCAN": 2.51, "PBEsol": 2.52, "RPBE": 2.27}], "agreement": {"margin": 0.05, "all methods": {"on_each_member's_sign": {"agree": 9, "disagree": 0}, "on_each_pair's_order": {"agree": 29, "disagree": 1, "too_close_to_tell": 6}}, "PBEsol against r²SCAN": {"on_each_member's_sign": {"agree": 9, "disagree": 0}, "on_each_pair's_order": {"agree": 30, "disagree": 1, "too_close_to_tell": 5}, "mean_difference": 0.173, "mean_absolute_difference_as_percent_of_the_mean_size": 5.9, "mean_absolute_difference_in_changes_between_members_as_percent_of_their_mean_size": 25.3}, "RPBE against r²SCAN": {"on_each_member's_sign": {"agree": 9, "disagree": 0}, "on_each_pair's_order": {"agree": 31, "disagree": 0, "too_close_to_tell": 5}, "mean_difference": -0.24, "mean_absolute_difference_as_percent_of_the_mean_size": 8.1, "mean_absolute_difference_in_changes_between_members_as_percent_of_their_mean_size": 9.3}}}, {"quantity": "segregation energy of the lowest state, in eV (negative where it's bound)", "methods_and_checks": ["r²SCAN forms and saddles in the DFT code, from a learned potential's search, with the other methods as single points on those structures, scaled to their own lattices. They're at 0 K, with one defect in a small periodic cell. Each activation energy counts from the lowest state in its own cell, so a boundary that binds the mover can have a higher one than the crystal and still carry more. H, B, C, N and O were made to travel only as interstitials. This sort missed its lab check, of activation energies in metals. Differences between guests in one metal were off by 0.41 eV, or 148% of their measured size. Differences between metals' self-diffusion were off by 0.50 eV, or 54% of their measured size. Most guests' measurements are of the triple product, which includes segregation, and were compared with the route's top over the guest in the perfect crystal. The median of three of our higher-energy boundaries stood for a polycrystal. Each was taken in its easiest direction, though a real polycrystal needs the harder ones too."], "members": [{"member": "Σ3 (111)[1-10] symmetric tilt boundary", "r²SCAN": -0.14, "PBEsol": -0.13, "RPBE": -0.12}, {"member": "Σ11 (113)[1-10] symmetric tilt boundary", "r²SCAN": 0.01, "PBEsol": 0.0, "RPBE": 0.0}, {"member": "Σ3 (112)[1-10] symmetric tilt boundary", "r²SCAN": -0.08, "PBEsol": -0.07, "RPBE": -0.07}, {"member": "Σ9 (221)[1-10] symmetric tilt boundary", "r²SCAN": -0.23, "PBEsol": -0.21, "RPBE": -0.2}, {"member": "Σ5 (001) twist boundary", "r²SCAN": -0.18, "PBEsol": -0.18, "RPBE": -0.17}, {"member": "Σ7 (321)[-111] symmetric tilt boundary", "r²SCAN": -0.03, "PBEsol": -0.04, "RPBE": -0.04}, {"member": "Σ9 (114)[1-10] symmetric tilt boundary", "note": "For Ti as an interstitial, or on a site beside an interstitial Ir atom, at the boundary: the host can rebuild around it into a structure that is 1.35 eV lower in r²SCAN, at the relaxations' settings. That was set aside, so its forms here are only metastable, and a route through rebuilt ones might have a lower top.", "r²SCAN": -0.4, "PBEsol": -0.45, "RPBE": -0.41}, {"member": "Σ5 (210)[001] symmetric tilt boundary", "r²SCAN": -0.12, "PBEsol": -0.12, "RPBE": -0.11}, {"member": "Σ5 (310)[001] symmetric tilt boundary", "r²SCAN": -0.24, "PBEsol": -0.22, "RPBE": -0.21}], "agreement": {"margin": 0.05, "all methods": {"on_each_member's_sign": {"agree": 7, "disagree": 0, "too_close_to_tell": 2}, "on_each_pair's_order": {"agree": 27, "disagree": 0, "too_close_to_tell": 9}}, "PBEsol against r²SCAN": {"on_each_member's_sign": {"agree": 7, "disagree": 0, "too_close_to_tell": 2}, "on_each_pair's_order": {"agree": 28, "disagree": 0, "too_close_to_tell": 8}, "mean_difference": -0.00111, "mean_absolute_difference_as_percent_of_the_mean_size": 9.1, "mean_absolute_difference_in_changes_between_members_as_percent_of_their_mean_size": 16.0}, "RPBE against r²SCAN": {"on_each_member's_sign": {"agree": 7, "disagree": 0, "too_close_to_tell": 2}, "on_each_pair's_order": {"agree": 27, "disagree": 0, "too_close_to_tell": 9}, "mean_difference": 0.00889, "mean_absolute_difference_as_percent_of_the_mean_size": 9.8, "mean_absolute_difference_in_changes_between_members_as_percent_of_their_mean_size": 12.9}}}, {"quantity": "activation energy in the easiest direction less the perfect crystal's, in eV", "methods_and_checks": ["r²SCAN forms and saddles in the DFT code, from a learned potential's search, with the other methods as single points on those structures, scaled to their own lattices. They're at 0 K, with one defect in a small periodic cell. Each activation energy counts from the lowest state in its own cell, so a boundary that binds the mover can have a higher one than the crystal and still carry more. H, B, C, N and O were made to travel only as interstitials. This sort missed its lab check, of activation energies in metals. Differences between guests in one metal were off by 0.41 eV, or 148% of their measured size. Differences between metals' self-diffusion were off by 0.50 eV, or 54% of their measured size. Most guests' measurements are of the triple product, which includes segregation, and were compared with the route's top over the guest in the perfect crystal. The median of three of our higher-energy boundaries stood for a polycrystal. Each was taken in its easiest direction, though a real polycrystal needs the harder ones too."], "members": [{"member": "Σ3 (111)[1-10] symmetric tilt boundary", "r²SCAN": -0.7, "PBEsol": -0.71, "RPBE": -0.65}, {"member": "Σ11 (113)[1-10] symmetric tilt boundary", "r²SCAN": -1.76, "PBEsol": -1.87, "RPBE": -1.65}, {"member": "Σ3 (112)[1-10] symmetric tilt boundary", "r²SCAN": -0.98, "PBEsol": -1.12, "RPBE": -1.02}, {"member": "Σ9 (221)[1-10] symmetric tilt boundary", "r²SCAN": -1.4, "PBEsol": -1.61, "RPBE": -1.39}, {"member": "Σ5 (001) twist boundary", "r²SCAN": -1.67, "PBEsol": -1.95, "RPBE": -1.63}, {"member": "Σ7 (321)[-111] symmetric tilt boundary", "r²SCAN": -1.7, "PBEsol": -1.91, "RPBE": -1.64}, {"member": "Σ9 (114)[1-10] symmetric tilt boundary", "note": "For Ti as an interstitial, or on a site beside an interstitial Ir atom, at the boundary: the host can rebuild around it into a structure that is 1.35 eV lower in r²SCAN, at the relaxations' settings. That was set aside, so its forms here are only metastable, and a route through rebuilt ones might have a lower top.", "r²SCAN": -1.77, "PBEsol": -1.93, "RPBE": -1.71}, {"member": "Σ5 (210)[001] symmetric tilt boundary", "r²SCAN": -1.46, "PBEsol": -1.68, "RPBE": -1.43}, {"member": "Σ5 (310)[001] symmetric tilt boundary", "r²SCAN": -1.92, "PBEsol": -2.28, "RPBE": -1.89}], "agreement": {"margin": 0.05, "all methods": {"on_each_member's_sign": {"agree": 9, "disagree": 0}, "on_each_pair's_order": {"agree": 29, "disagree": 1, "too_close_to_tell": 6}}, "PBEsol against r²SCAN": {"on_each_member's_sign": {"agree": 9, "disagree": 0}, "on_each_pair's_order": {"agree": 30, "disagree": 1, "too_close_to_tell": 5}, "mean_difference": -0.189, "mean_absolute_difference_as_percent_of_the_mean_size": 12.7, "mean_absolute_difference_in_changes_between_members_as_percent_of_their_mean_size": 25.8}, "RPBE against r²SCAN": {"on_each_member's_sign": {"agree": 9, "disagree": 0}, "on_each_pair's_order": {"agree": 31, "disagree": 0, "too_close_to_tell": 5}, "mean_difference": 0.0389, "mean_absolute_difference_as_percent_of_the_mean_size": 3.2, "mean_absolute_difference_in_changes_between_members_as_percent_of_their_mean_size": 10.1}}}, {"quantity": "activation energy of that mover's dilute flux in the easiest direction less the perfect crystal's, in eV (with the segregation energy counted)", "methods_and_checks": ["r²SCAN forms and saddles in the DFT code, from a learned potential's search, with the other methods as single points on those structures, scaled to their own lattices. They're at 0 K, with one defect in a small periodic cell. Each activation energy counts from the lowest state in its own cell, so a boundary that binds the mover can have a higher one than the crystal and still carry more. H, B, C, N and O were made to travel only as interstitials. This sort missed its lab check, of activation energies in metals. Differences between guests in one metal were off by 0.41 eV, or 148% of their measured size. Differences between metals' self-diffusion were off by 0.50 eV, or 54% of their measured size. Most guests' measurements are of the triple product, which includes segregation, and were compared with the route's top over the guest in the perfect crystal. The median of three of our higher-energy boundaries stood for a polycrystal. Each was taken in its easiest direction, though a real polycrystal needs the harder ones too."], "members": [{"member": "Σ3 (111)[1-10] symmetric tilt boundary", "r²SCAN": -0.83, "PBEsol": -0.84, "RPBE": -0.77}, {"member": "Σ11 (113)[1-10] symmetric tilt boundary", "r²SCAN": -1.75, "PBEsol": -1.87, "RPBE": -1.65}, {"member": "Σ3 (112)[1-10] symmetric tilt boundary", "r²SCAN": -1.06, "PBEsol": -1.19, "RPBE": -1.09}, {"member": "Σ9 (221)[1-10] symmetric tilt boundary", "r²SCAN": -1.63, "PBEsol": -1.82, "RPBE": -1.6}, {"member": "Σ5 (001) twist boundary", "r²SCAN": -1.86, "PBEsol": -2.13, "RPBE": -1.8}, {"member": "Σ7 (321)[-111] symmetric tilt boundary", "r²SCAN": -1.72, "PBEsol": -1.95, "RPBE": -1.68}, {"member": "Σ9 (114)[1-10] symmetric tilt boundary", "note": "For Ti as an interstitial, or on a site beside an interstitial Ir atom, at the boundary: the host can rebuild around it into a structure that is 1.35 eV lower in r²SCAN, at the relaxations' settings. That was set aside, so its forms here are only metastable, and a route through rebuilt ones might have a lower top.", "r²SCAN": -2.17, "PBEsol": -2.38, "RPBE": -2.12}, {"member": "Σ5 (210)[001] symmetric tilt boundary", "r²SCAN": -1.58, "PBEsol": -1.8, "RPBE": -1.54}, {"member": "Σ5 (310)[001] symmetric tilt boundary", "r²SCAN": -2.16, "PBEsol": -2.5, "RPBE": -2.1}], "agreement": {"margin": 0.05, "all methods": {"on_each_member's_sign": {"agree": 9, "disagree": 0}, "on_each_pair's_order": {"agree": 32, "disagree": 0, "too_close_to_tell": 4}}, "PBEsol against r²SCAN": {"on_each_member's_sign": {"agree": 9, "disagree": 0}, "on_each_pair's_order": {"agree": 32, "disagree": 0, "too_close_to_tell": 4}, "mean_difference": -0.191, "mean_absolute_difference_as_percent_of_the_mean_size": 11.7, "mean_absolute_difference_in_changes_between_members_as_percent_of_their_mean_size": 21.4}, "RPBE against r²SCAN": {"on_each_member's_sign": {"agree": 9, "disagree": 0}, "on_each_pair's_order": {"agree": 32, "disagree": 0, "too_close_to_tell": 4}, "mean_difference": 0.0456, "mean_absolute_difference_as_percent_of_the_mean_size": 3.2, "mean_absolute_difference_in_changes_between_members_as_percent_of_their_mean_size": 7.2}}}]}